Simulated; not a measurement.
{"formula": "Sc2SiO4(CO3)", "space_group": "P-1", "property": "band gap", "method": {"name": "HSE06, without phonons or spin–orbit coupling, but for the values that name the coupling", "program": "dft"}, "notes": ["HSE06's band edges were sought on its k-mesh, at points where the ground state's bands lie at or near their edges, and where its own levels pointed to a narrower gap. So a place that symmetry doesn't fix is usually taken from those bands, and is only rough.", "Coordinates of k are in the reciprocal axes of the conventional cell."], "values": {"band_gap_eV": 5.82, "gap_type": "indirect", "valence_top_at": "zone-boundary point k = (0, 0.5, −0.5)", "conduction_bottom_at": "near k = (0.42, −0.05, 0.1)", "least_direct_gap_eV": 5.96, "least_direct_gap_at": "near k = (0.38, 0.09, 0.23)", "band_gap_with_spin_orbit_eV": 5.81}, "structure": {"cell": {"a": 6.194, "b": 6.33, "c": 6.38, "alpha": 94.26, "beta": 94.84, "gamma": 116.1}, "sites": [["Sc", "2i", 0.25, 0.3091, 0.0831], ["Sc", "2i", 0.2506, 0.8229, 0.3289], ["Si", "2i", 0.2321, 0.751, 0.8388], ["C", "2i", 0.3012, 0.2645, 0.5798], ["O", "2i", 0.0406, 0.4599, 0.2325], ["O", "2i", 0.1461, 0.2491, 0.7033], ["O", "2i", 0.1722, 0.913, 0.019], ["O", "2i", 0.2314, 0.1663, 0.3838], ["O", "2i", 0.358, 0.9003, 0.652], ["O", "2i", 0.4042, 0.6497, 0.9541], ["O", "2i", 0.4726, 0.6296, 0.3529]], "relaxed_in": "r²SCAN", "starting_structure": "a guess, made by putting other elements into another crystal's structure, and relaxing or resizing it with learned potentials"}, "ground_state": {"method": "r²SCAN", "program": "dft", "energy_above_hull_meV_per_atom": 4, "band_gap_eV": 4.33, "magnetic_order": "none"}, "notes_on_the_results": {"notes": ["The gap with spin–orbit coupling is HSE06's, less the 0.01 eV that the coupling takes from the gap in r²SCAN on this structure."], "on_the_method": {"known_error": "In our tests on crystals other than halides to which it gave 4 to 6 eV, HSE06 missed 14 measured band gaps by 0.4 eV on average, nearly always too narrow, and 28 edges of absorption by as much, either way."}}, "run_times": {"this_property": ["HSE06 single point with band energies (22 atoms, 3×3×3 k-mesh, bands at 9 k-points): 29 s on 16 vCPUs (AMD EPYC).", "r²SCAN+SOC single point with band energies (22 atoms, 48 k-points, with a search for the band edges over many further k-points): 23 s on 16 vCPUs (AMD EPYC).", "Together these used 14 vCPU-minutes.", "Of these, the runs added for a study of the band edges with spin–orbit coupling (methods run: r²SCAN+SOC) used 6.1 vCPU-minutes.", "A calculation may also rest on runs that weren't added for it."]}}